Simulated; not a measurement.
{"series": "Thermal ALD from Ni(acac)2 and SiH4", "what_changes": "the film or its face", "about": "These values are gathered from the members' own records, and the series may have further members that aren't given here. A pair of members is compared in the methods that have both. The methods disagree on it if two put it in opposite orders, each by more than any stated margin, and it's otherwise too close to tell if one is within that margin. Signs are counted likewise. A percentage is null where the mean size is within the margin. Agreement between methods doesn't show that they're right.", "quantities": [{"quantity": "the lowest temperature at which one dose of the precursor by itself leaves a C atom a nm² in broken ligands, in K", "methods_and_checks": ["Our own mean-field simulations of thermal ALD on one face of the film, every 25 °C from 50 to 650 °C, with rate constants from plane-wave DFT: rev-vdW-DF2's structures and vibrations, and each functional's single points. Doses are 10 Pa of the precursor for 2 s and 100 Pa of each co-reactant for 10 s. optB88-vdW is close kin to rev-vdW-DF2, and RPBE has no dispersion, which can give a molecule a false barrier to landing. The model has only the film's own surface and buries free carbon only where a quantity says so, so it can miss the decomposition that ends a real window. It assumes that by-products never return, so that an uphill cycle can run, that a dose of Si or B limits itself, and that just one layer of a compound film can react in a cycle, and mixes freely. It also assumes that H and a co-reactant's own species don't crowd the precursor's, though in DFT's layers they do. Many windows rest on that, so a note gives rev-vdW-DF2's value with shared crowding where it differs. Each cycle has its own list of steps, whose choice can change a carbon-bearing precursor's growth hundreds of times, and decide whether there is any. A full layer can jam, since a step's products need their whole size in it, which can give a false lack of growth. Growth can be very sensitive to those sizes: making one residue 7% smaller cut one cycle's a hundredfold, and giving fragments that differ only in H their own sizes, in place of one, moved some onsets by over 200 K, in several functionals alike. Growth counts as the film's where it's near its composition, the precursor doesn't go on depositing with its residues, and no one foreign solid stays favoured, with over one atom a nm² of its foreign elements on the face, through all the doses (in unlimited growth, the precursor's) of the last cycle, or of most of the last ones where they swing. One usually is after some dose, so a real film may be impure. Growth doesn't count as self-limited where a longer dose of the precursor, or of a co-reactant with Al or Zn, was found to raise the deposit steeply, to several layers. All four functionals put every checked deposition from a halide, a carbonyl or RuO4 too far uphill, by about half of its enthalpy's mean size, so a lack of growth, or etching, may be false even where they agree. This model missed our pass mark against published processes (70% of each outcome right, and temperatures within 50 K, better than guessing their median and 75% in order). So did an earlier version, whose cases guided its changes. It ran at its own doses, on flat faces, and is fitted to no case, but wasn't built blind to any. Growth counted, self-limited or not, at any temperature that the paper tried, unless one foreign solid stayed favoured. The figures are rev-vdW-DF2's. Its new cases are too few for a pass. Of 6 processes that grew the metal, it grew it in 3, but all of those are just old cases with one more dose. In 6 that grew an oxide or a nitride, it grew no metal, but nothing else either. For 7 precursors, its temperatures of decomposition were a mean 219 K from the published ones (42% of the absolute temperature; +162 K with its sign), or 120 K (23%; +40 K) if their carbon can become graphite, against 85 K for guessing their median. Many of the published ones are only upper bounds, and one is disputed. On the old cases, which are no test of the changes, it grew the metal in 19 of the 24 that did (RPBE in 4, and rev-vdW-DF2 in 2 if every adsorbate crowds every other), and wrongly in 3 of the 11 that didn't. It was off by 78 K (16%; +58 K) in 18 lowest reported temperatures of growth, against 47 K for guessing, and by 267 K (50%; +255 K) in 8 of decomposition, or 126 K (24%; +37 K) with graphite, against 86 K. Temperatures outside 50 to 650 °C count as those ends, and without graphite 9 of the 15 precursors didn't decompose below 650 °C. Most of the processes that grew the metal burn the ligands of Ru, Rh or Ir, and none confirms the model's growth from a chloride, or of a silicide or an aluminide. The model also missed our pass mark on published processes for Co, Cu, Ni, Pt, W and four nitrides, with no silicide or aluminide among them. They were listed beforehand, but the model was then changed after runs on closely related cycles, and a few weren't calculated. In rev-vdW-DF2 it grew the metal in 13 of 15 that did (7 if every adsorbate crowds every other, and 4 in RPBE), though two of those were only a Cu precursor's own decomposition. The count stayed at 13 until more of nitrogen's steps were added, which made it 14, but that came after these results had been seen, so the gain is no test. It grew the metal in just 2 of 12 more that had been set aside as poorer tests. It grew a conducting nitride in 2 of 10 that did, and only from 450 °C. Of 28 that gave an oxide, another nitride or nothing, it wrongly grew the conductor in 11 (4 with that crowding), and nothing in 14. With O₂ or O₃ as the only co-reactant, all 12 processes of Co, Cu, Ni and W really gave oxides, but it gave the metal in 7. It was off by a mean 122 K (23% of the absolute temperature; +89 K with its sign) in 11 lowest reported temperatures of growth, most of all on the nitrides, against 79 K for guessing their median. In 11 temperatures of decomposition, many only bounds and none on Cu or Ni, it was off by 264 K (51%; +264 K), or 135 K (26%; +84 K) with graphite, against 66 K. Those figures count as 650 °C the 2 that didn't grow below that, and the 7 that didn't decompose (1 with graphite)."], "members": [{"member": "Ni(111)", "note": "None up to 923 K in RPBE. Perhaps lower in rev-vdW-DF2, r²SCAN+rVV10 and optB88-vdW. With no Hubbard U, rev-vdW-DF2 forms NiO from its elements with a static energy of -1.50 eV, 40% less in size than r²SCAN+rVV10's -2.51, so it may miss an oxide. The precursor's carbon has no sink in the model's main runs, so any that stays shuts the face, and limits the growth by assumption. A lack of deposition by the precursor alone, or a window's upper end, is therefore no sign that it's stable. In the other limit, if its carbon can also become graphite with no barrier, which may be too easy, the precursor alone first goes on depositing at 225 °C in rev-vdW-DF2. Only bare C atoms and chains become graphite, so any other fragments can jam the face, and delay that by over 100 K.", "rev-vdW-DF2": 323.0, "r²SCAN+rVV10": 323.0, "optB88-vdW": 323.0}, {"member": "NiSi(010)", "note": "Perhaps lower in rev-vdW-DF2, r²SCAN+rVV10, optB88-vdW and RPBE. With shared crowding, 398 K. As the precursor lands, a ligand already lets go of much of its hold on the metal, so its binding includes that, and its first barriers aren't those of the whole molecule. Whether a search finds such a form is partly chance, and can make similar precursors' binding differ by over 2 eV. The precursor's carbon has no sink in the model's main runs, so any that stays shuts the face, and limits the growth by assumption. A lack of deposition by the precursor alone, or a window's upper end, is therefore no sign that it's stable. In the other limit, if its carbon can also become graphite with no barrier, which may be too easy, the precursor alone still stops up to 650 °C in rev-vdW-DF2. Other residues, or fragments that don't reach bare C, can still shut the face, so that is no sign of stability either. Near or below the simulated amounts of O*, DFT's layers rebuild the face or react, so their saturation is unsure, and a real face may go on reacting.", "rev-vdW-DF2": 323.0, "r²SCAN+rVV10": 323.0, "optB88-vdW": 323.0, "RPBE": 323.0}, {"member": "NiSi(111)", "note": "None up to 923 K in RPBE. Perhaps lower in rev-vdW-DF2, r²SCAN+rVV10 and optB88-vdW. Any metal from the precursor by itself grows at this compound face's rates, though it would soon cover the face, so such growth may be false. The precursor's carbon has no sink in the model's main runs, so any that stays shuts the face, and limits the growth by assumption. A lack of deposition by the precursor alone, or a window's upper end, is therefore no sign that it's stable. In the other limit, if its carbon can also become graphite with no barrier, which may be too easy, the precursor alone still stops up to 650 °C in rev-vdW-DF2. Other residues, or fragments that don't reach bare C, can still shut the face, so that is no sign of stability either. Near or below the simulated amounts of O*, DFT's layers rebuild the face or react, so their saturation is unsure, and a real face may go on reacting.", "rev-vdW-DF2": 323.0, "r²SCAN+rVV10": 323.0, "optB88-vdW": 323.0}, {"member": "NiSi₂(111)", "note": "None up to 923 K in RPBE. Perhaps lower in rev-vdW-DF2, r²SCAN+rVV10 and optB88-vdW. The precursor's carbon has no sink in the model's main runs, so any that stays shuts the face, and limits the growth by assumption. A lack of deposition by the precursor alone, or a window's upper end, is therefore no sign that it's stable. In the other limit, if its carbon can also become graphite with no barrier, which may be too easy, the precursor alone still stops up to 650 °C in rev-vdW-DF2. Other residues, or fragments that don't reach bare C, can still shut the face, so that is no sign of stability either. Near or below the simulated amounts of O*, DFT's layers rebuild the face or react, so their saturation is unsure, and a real face may go on reacting.", "rev-vdW-DF2": 323.0, "r²SCAN+rVV10": 323.0, "optB88-vdW": 323.0}], "agreement": {"margin": 25.0, "all methods but RPBE": {"on_each_member's_sign": {"agree": 4, "disagree": 0}, "on_each_pair's_order": {"agree": 0, "disagree": 0, "too_close_to_tell": 6}}, "all methods": {"on_each_member's_sign": {"agree": 4, "disagree": 0}, "on_each_pair's_order": {"agree": 0, "disagree": 0, "too_close_to_tell": 6}}, "r²SCAN+rVV10 against rev-vdW-DF2": {"on_each_member's_sign": {"agree": 4, "disagree": 0}, "on_each_pair's_order": {"agree": 0, "disagree": 0, "too_close_to_tell": 6}, "mean_difference": 0.0, "mean_absolute_difference_as_percent_of_the_mean_size": 0.0, "mean_absolute_difference_in_changes_between_members_as_percent_of_their_mean_size": null}, "optB88-vdW against rev-vdW-DF2": {"on_each_member's_sign": {"agree": 4, "disagree": 0}, "on_each_pair's_order": {"agree": 0, "disagree": 0, "too_close_to_tell": 6}, "mean_difference": 0.0, "mean_absolute_difference_as_percent_of_the_mean_size": 0.0, "mean_absolute_difference_in_changes_between_members_as_percent_of_their_mean_size": null}}}, {"quantity": "the width of the film's window of self-limited growth up to 400 °C, in K (25 for each temperature in it)", "methods_and_checks": ["Our own mean-field simulations of thermal ALD on one face of the film, every 25 °C from 50 to 650 °C, with rate constants from plane-wave DFT: rev-vdW-DF2's structures and vibrations, and each functional's single points. Doses are 10 Pa of the precursor for 2 s and 100 Pa of each co-reactant for 10 s. optB88-vdW is close kin to rev-vdW-DF2, and RPBE has no dispersion, which can give a molecule a false barrier to landing. The model has only the film's own surface and buries free carbon only where a quantity says so, so it can miss the decomposition that ends a real window. It assumes that by-products never return, so that an uphill cycle can run, that a dose of Si or B limits itself, and that just one layer of a compound film can react in a cycle, and mixes freely. It also assumes that H and a co-reactant's own species don't crowd the precursor's, though in DFT's layers they do. Many windows rest on that, so a note gives rev-vdW-DF2's value with shared crowding where it differs. Each cycle has its own list of steps, whose choice can change a carbon-bearing precursor's growth hundreds of times, and decide whether there is any. A full layer can jam, since a step's products need their whole size in it, which can give a false lack of growth. Growth can be very sensitive to those sizes: making one residue 7% smaller cut one cycle's a hundredfold, and giving fragments that differ only in H their own sizes, in place of one, moved some onsets by over 200 K, in several functionals alike. Growth counts as the film's where it's near its composition, the precursor doesn't go on depositing with its residues, and no one foreign solid stays favoured, with over one atom a nm² of its foreign elements on the face, through all the doses (in unlimited growth, the precursor's) of the last cycle, or of most of the last ones where they swing. One usually is after some dose, so a real film may be impure. Growth doesn't count as self-limited where a longer dose of the precursor, or of a co-reactant with Al or Zn, was found to raise the deposit steeply, to several layers. All four functionals put every checked deposition from a halide, a carbonyl or RuO4 too far uphill, by about half of its enthalpy's mean size, so a lack of growth, or etching, may be false even where they agree. This model missed our pass mark against published processes (70% of each outcome right, and temperatures within 50 K, better than guessing their median and 75% in order). So did an earlier version, whose cases guided its changes. It ran at its own doses, on flat faces, and is fitted to no case, but wasn't built blind to any. Growth counted, self-limited or not, at any temperature that the paper tried, unless one foreign solid stayed favoured. The figures are rev-vdW-DF2's. Its new cases are too few for a pass. Of 6 processes that grew the metal, it grew it in 3, but all of those are just old cases with one more dose. In 6 that grew an oxide or a nitride, it grew no metal, but nothing else either. For 7 precursors, its temperatures of decomposition were a mean 219 K from the published ones (42% of the absolute temperature; +162 K with its sign), or 120 K (23%; +40 K) if their carbon can become graphite, against 85 K for guessing their median. Many of the published ones are only upper bounds, and one is disputed. On the old cases, which are no test of the changes, it grew the metal in 19 of the 24 that did (RPBE in 4, and rev-vdW-DF2 in 2 if every adsorbate crowds every other), and wrongly in 3 of the 11 that didn't. It was off by 78 K (16%; +58 K) in 18 lowest reported temperatures of growth, against 47 K for guessing, and by 267 K (50%; +255 K) in 8 of decomposition, or 126 K (24%; +37 K) with graphite, against 86 K. Temperatures outside 50 to 650 °C count as those ends, and without graphite 9 of the 15 precursors didn't decompose below 650 °C. Most of the processes that grew the metal burn the ligands of Ru, Rh or Ir, and none confirms the model's growth from a chloride, or of a silicide or an aluminide. The model also missed our pass mark on published processes for Co, Cu, Ni, Pt, W and four nitrides, with no silicide or aluminide among them. They were listed beforehand, but the model was then changed after runs on closely related cycles, and a few weren't calculated. In rev-vdW-DF2 it grew the metal in 13 of 15 that did (7 if every adsorbate crowds every other, and 4 in RPBE), though two of those were only a Cu precursor's own decomposition. The count stayed at 13 until more of nitrogen's steps were added, which made it 14, but that came after these results had been seen, so the gain is no test. It grew the metal in just 2 of 12 more that had been set aside as poorer tests. It grew a conducting nitride in 2 of 10 that did, and only from 450 °C. Of 28 that gave an oxide, another nitride or nothing, it wrongly grew the conductor in 11 (4 with that crowding), and nothing in 14. With O₂ or O₃ as the only co-reactant, all 12 processes of Co, Cu, Ni and W really gave oxides, but it gave the metal in 7. It was off by a mean 122 K (23% of the absolute temperature; +89 K with its sign) in 11 lowest reported temperatures of growth, most of all on the nitrides, against 79 K for guessing their median. In 11 temperatures of decomposition, many only bounds and none on Cu or Ni, it was off by 264 K (51%; +264 K), or 135 K (26%; +84 K) with graphite, against 66 K. Those figures count as 650 °C the 2 that didn't grow below that, and the 7 that didn't decompose (1 with graphite)."], "members": [{"member": "Ni(111)", "note": "With no Hubbard U, rev-vdW-DF2 forms NiO from its elements with a static energy of -1.50 eV, 40% less in size than r²SCAN+rVV10's -2.51, so it may miss an oxide. The precursor's carbon has no sink in the model's main runs, so any that stays shuts the face, and limits the growth by assumption. A lack of deposition by the precursor alone, or a window's upper end, is therefore no sign that it's stable. In the other limit, if its carbon can also become graphite with no barrier, which may be too easy, the precursor alone first goes on depositing at 225 °C in rev-vdW-DF2. Only bare C atoms and chains become graphite, so any other fragments can jam the face, and delay that by over 100 K.", "rev-vdW-DF2": 0.0, "r²SCAN+rVV10": 0.0, "optB88-vdW": 0.0, "RPBE": 0.0}, {"member": "NiSi(010)", "note": "As the precursor lands, a ligand already lets go of much of its hold on the metal, so its binding includes that, and its first barriers aren't those of the whole molecule. Whether a search finds such a form is partly chance, and can make similar precursors' binding differ by over 2 eV. The precursor's carbon has no sink in the model's main runs, so any that stays shuts the face, and limits the growth by assumption. A lack of deposition by the precursor alone, or a window's upper end, is therefore no sign that it's stable. In the other limit, if its carbon can also become graphite with no barrier, which may be too easy, the precursor alone still stops up to 650 °C in rev-vdW-DF2. Other residues, or fragments that don't reach bare C, can still shut the face, so that is no sign of stability either. Near or below the simulated amounts of O*, DFT's layers rebuild the face or react, so their saturation is unsure, and a real face may go on reacting.", "rev-vdW-DF2": 0.0, "r²SCAN+rVV10": 0.0, "optB88-vdW": 0.0, "RPBE": 0.0}, {"member": "NiSi(111)", "note": "Any metal from the precursor by itself grows at this compound face's rates, though it would soon cover the face, so such growth may be false. The precursor's carbon has no sink in the model's main runs, so any that stays shuts the face, and limits the growth by assumption. A lack of deposition by the precursor alone, or a window's upper end, is therefore no sign that it's stable. In the other limit, if its carbon can also become graphite with no barrier, which may be too easy, the precursor alone still stops up to 650 °C in rev-vdW-DF2. Other residues, or fragments that don't reach bare C, can still shut the face, so that is no sign of stability either. Near or below the simulated amounts of O*, DFT's layers rebuild the face or react, so their saturation is unsure, and a real face may go on reacting.", "rev-vdW-DF2": 0.0, "r²SCAN+rVV10": 0.0, "optB88-vdW": 0.0, "RPBE": 0.0}, {"member": "NiSi₂(111)", "note": "The precursor's carbon has no sink in the model's main runs, so any that stays shuts the face, and limits the growth by assumption. A lack of deposition by the precursor alone, or a window's upper end, is therefore no sign that it's stable. In the other limit, if its carbon can also become graphite with no barrier, which may be too easy, the precursor alone still stops up to 650 °C in rev-vdW-DF2. Other residues, or fragments that don't reach bare C, can still shut the face, so that is no sign of stability either. Near or below the simulated amounts of O*, DFT's layers rebuild the face or react, so their saturation is unsure, and a real face may go on reacting.", "rev-vdW-DF2": 0.0, "r²SCAN+rVV10": 0.0, "optB88-vdW": 0.0, "RPBE": 0.0}], "agreement": {"margin": 25.0, "all methods but RPBE": {"on_each_member's_sign": {"agree": 0, "disagree": 0, "too_close_to_tell": 4}, "on_each_pair's_order": {"agree": 0, "disagree": 0, "too_close_to_tell": 6}}, "all methods": {"on_each_member's_sign": {"agree": 0, "disagree": 0, "too_close_to_tell": 4}, "on_each_pair's_order": {"agree": 0, "disagree": 0, "too_close_to_tell": 6}}, "r²SCAN+rVV10 against rev-vdW-DF2": {"on_each_member's_sign": {"agree": 0, "disagree": 0, "too_close_to_tell": 4}, "on_each_pair's_order": {"agree": 0, "disagree": 0, "too_close_to_tell": 6}, "mean_difference": 0.0, "mean_absolute_difference_as_percent_of_the_mean_size": null, "mean_absolute_difference_in_changes_between_members_as_percent_of_their_mean_size": null}, "optB88-vdW against rev-vdW-DF2": {"on_each_member's_sign": {"agree": 0, "disagree": 0, "too_close_to_tell": 4}, "on_each_pair's_order": {"agree": 0, "disagree": 0, "too_close_to_tell": 6}, "mean_difference": 0.0, "mean_absolute_difference_as_percent_of_the_mean_size": null, "mean_absolute_difference_in_changes_between_members_as_percent_of_their_mean_size": null}, "RPBE against rev-vdW-DF2": {"on_each_member's_sign": {"agree": 0, "disagree": 0, "too_close_to_tell": 4}, "on_each_pair's_order": {"agree": 0, "disagree": 0, "too_close_to_tell": 6}, "mean_difference": 0.0, "mean_absolute_difference_as_percent_of_the_mean_size": null, "mean_absolute_difference_in_changes_between_members_as_percent_of_their_mean_size": null}}}]}